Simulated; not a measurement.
{"material": "I-42d AgAlS₂(101) on Pnma SrSnO₃(010)", "family": "junctions of semiconductors and insulators", "design": {"substrate": "SrSnO3", "film": "AgAlS2", "fit": 1}, "method": "One abrupt interface between two stoichiometric slabs in vacuum, at 0 K, with the film strained to the substrate. Each crystal was relaxed beforehand in r²SCAN+rVV10 in VASP. The learned potential PET-MAD ranked its faces and endings, and with D3 chose the arrangement, and but for a ferromagnet set the film's thinning and inner displacements and each slab's far face, which DFT holds as they are. r²SCAN+rVV10 in our DFT code (PAW, 480 eV, dipole correction) relaxed up to 6 Å on each side of the interface, and the same atoms of each slab alone, for up to three pairs of endings. The values are those of the pair with the highest work of separation less what its two cuts cost in the potential. Band edges are those of the unstrained bulk crystals in HSE06, plus any spin–orbit shift from r²SCAN in VASP, lined up by the atoms' potentials in each slab's middle, and followed to the interface along any field there.", "check_against_measurements": {"summary": "The valence offsets were compared with published measurements on 103 pairs, whatever face was measured, and the conduction offsets on 40, many of them derived from measured gaps. They were 0.91 and 0.93 eV off (root mean square). Half of the valence offsets were within 0.38 eV, but 19 missed by over 1 eV, and the worst by 3.9 eV. Sorted afterwards, those with a face that is said to be made neutral by a partly filled plane, or with a warning of a field, did no better than predicting no change, and those with a gap of over 6 eV were about 1.2 eV off. The work and the dipole are unchecked. About a fifth of the library was added after this comparison: most of its magnets, ordered alloys and semimetals, every crystal of over 24 atoms, and those with Pr, Nd or a noble gas.", "properties": {"valence offset": {"bar": "missed, with a mean error in a change of 0.92 eV, against a bar of 0.35 and 1.76 for predicting no change", "least_change_taken_as_resolved": "0.95 eV"}, "conduction offset": {"bar": "missed, with a mean error in a change of 0.70 eV, against a bar of 0.35 and 1.42 for predicting no change", "least_change_taken_as_resolved": "0.95 eV"}}}, "known_limit": "Where a line on other endings gives only their values, their warnings weren't printed. Such an ending may have a field, charge in its bands, next to no gap or rearranged atoms, as about half of those in a test of junctions did. Our DFT code often warns that a k-mesh, which is shifted off Γ, lacks the crystal's symmetry. For 107 bulk crystals with that warning, the HSE06 gaps were within 0.1 eV of VASP's. Its effect on the slabs is untested.", "warnings": ["Nothing tests whether the two crystals would react, or whether this interface could be grown. Other faces, endings or oxygen contents can give very different values."], "substrate": {"formula": "SrSnO3", "space_group": "Pnma", "lattice_lengths_A": [5.719, 8.081, 5.718], "face": "(010)", "cells_in_the_ending": 1, "outer_planes_before_relaxing": "Sn₂O₂, O₂ at 0.6 Å, Sr₂O₂ at 2.3 Å", "hse06_gap_eV": 3.57, "spin_orbit_coupling_included": true, "bare_ionisation_energy_eV": 7.12, "bare_electron_affinity_eV": 3.55}, "film": {"formula": "AgAlS2", "space_group": "I-42d", "lattice_lengths_A": [5.707, 5.707, 10.278], "face": "(101)", "cells_in_the_ending": 1, "outer_planes_before_relaxing": "S, Al at 0.4 Å, S at 1.0 Å, Al at 1.7 Å", "hse06_gap_eV": 3.19, "spin_orbit_coupling_included": true, "bare_ionisation_energy_eV": 6.93, "bare_electron_affinity_eV": 3.73}, "fit": "2 cells of AgAlS₂(101) on 2 of SrSnO₃(010), with [010] along [001], in 65.4 Å² and 164 atoms; the film is strained by +0.2% and −2.7% in the plane and +1.2% along its normal", "values": {"valence_offset_eV": 1.26, "conduction_offset_eV": 0.88, "work_of_separation_J_per_m2": 1.44, "shortest_distance_across_A": 1.75, "interface_dipole_eV": 1.06, "alignment": "staggered (type II), with the lower conduction edge in SrSnO₃ and the higher valence edge in AgAlS₂"}, "standard_errors": {}, "definitions": {"valence_offset_eV": "The film's valence edge less the substrate's.", "conduction_offset_eV": "The film's conduction edge less the substrate's.", "work_of_separation_J_per_m2": "The energy to part the interface into two relaxed slabs, with the film still strained.", "shortest_distance_across_A": "The shortest distance between an atom of the substrate and one of the film.", "interface_dipole_eV": "How far joining raises the film's levels against the substrate's, from where a common vacuum level puts them."}, "search": ["the learned potential PET-MAD, with D3's dispersion, relaxed 64 placings of 4 pairs of endings, and has a work of separation of 1.45 J/m² for this one", "SrSnO₃ ends, before relaxing and in one cell of its face, in Sn₂O₂, O₂ at 0.6 Å, Sr₂O₂ at 2.3 Å", "AgAlS₂ ends, before relaxing and in one cell of its face, in S, Al at 0.4 Å, S at 1.0 Å, Al at 1.7 Å"], "other_endings": ["in the same DFT with SrSnO₃ ending in Sr₂O₂, Sn₂O₂ at 1.9 Å, O₂ at 2.3 Å, which ranks 0.50 J/m² behind: valence offset +0.53 eV, conduction offset +0.15 eV, dipole +2.10 eV and work of separation 0.96 J/m²", "in the same DFT with AgAlS₂ ending in Ag, S at 0.6 Å, Ag at 1.2 Å, S at 2.1 Å, which ranks 0.64 J/m² behind: valence offset +1.62 eV, conduction offset +1.23 eV, dipole +1.10 eV and work of separation 0.81 J/m²"], "bonding": "shortest distance across 1.75 Å (Al–O, the film's atom first); contacts within 1.17 times their covalent radii and 0.7 Å of both atoms' shortest: Al–O 3.1 per nm² at 1.75–1.77 Å, S–Sn 3.1 per nm² at 2.47–2.68 Å", "structure": {"cell_A": [[5.718, 0.0, 0.0], [0.0, 11.438, 0.0], [0.0, 0.0, 53.76]], "symbols": "Sr Sr O O O O Sn Sn O O Sr Sr O O O O Sn Sn O O Sr Sr O O O O Sn Sn O O Sr Sr O O O O Sn Sn O O Sr Sr O O O O Sn Sn O O Sr Sr O O O O Sn Sn O O Sr Sr O O O O Sn Sn O O Sr Sr O O O O Sn Sn O O Sr Sr O O O O Sn Sn O O Sr Sr O O O O Sn Sn O O Ag S Ag S Al S Al S Ag S Ag S Al S Al S Ag S Ag S Al S Al S Ag S Ag S Al S Al S Ag S Ag S Al S Al S Ag S Ag S Al S Al S Ag S Ag S Al S Al S Ag S Ag S Al S Al S", "substrate_atoms": 100, "positions_from_the_learned_potential_A": [[2.77, 5.52, 7.47], [0.09, 2.67, 7.47], [2.56, 2.95, 7.3], [0.3, 0.09, 7.3], [4.04, 1.17, 9.1], [4.54, 4.03, 9.09], [2.87, 2.85, 9.31], [5.71, 11.42, 9.31], [1.67, 4.52, 9.59], [1.19, 1.66, 9.59], [2.84, 0.16, 11.37], [0.02, 3.02, 11.37], [3.23, 2.78, 11.34], [5.35, 5.64, 11.34], [1.24, 1.62, 13.08], [1.62, 4.47, 13.08], [0.0, 0.0, 13.36], [2.86, 2.86, 13.36], [4.48, 4.1, 13.64], [4.1, 1.24, 13.64], [2.89, 5.57, 15.38], [5.69, 2.71, 15.38], [2.48, 2.93, 15.38], [0.38, 0.07, 15.38], [4.1, 1.24, 17.12], [4.48, 4.1, 17.12], [2.86, 2.86, 17.4], [0.0, 0.0, 17.4], [1.62, 4.47, 17.68], [1.24, 1.62, 17.68], [2.83, 0.15, 19.42], [0.03, 3.01, 19.42], [3.24, 2.79, 19.42], [5.34, 5.65, 19.42], [1.24, 1.62, 21.1], [1.61, 4.49, 21.37], [5.72, 0.03, 21.43], [2.87, 2.84, 21.44], [4.47, 4.09, 21.73], [4.08, 1.21, 21.6], [2.83, 5.7, 23.42], [0.01, 2.82, 23.46], [2.56, 2.56, 23.47], [0.33, 0.3, 23.46], [4.25, 1.42, 25.25], [4.27, 4.39, 25.06], [2.93, 2.93, 25.45], [5.63, 11.38, 25.41], [1.43, 4.19, 25.16], [1.29, 1.32, 26.21], [2.77, 11.24, 7.47], [0.09, 8.39, 7.47], [2.56, 8.66, 7.3], [0.3, 5.81, 7.3], [4.04, 6.89, 9.1], [4.54, 9.75, 9.09], [2.87, 8.56, 9.31], [5.71, 5.71, 9.31], [1.67, 10.24, 9.59], [1.19, 7.38, 9.59], [2.84, 5.88, 11.37], [0.02, 8.74, 11.37], [3.23, 8.5, 11.34], [5.35, 11.35, 11.34], [1.24, 7.33, 13.08], [1.62, 10.19, 13.08], [0.0, 5.72, 13.36], [2.86, 8.58, 13.36], [4.48, 9.82, 13.64], [4.1, 6.96, 13.64], [2.89, 11.29, 15.38], [5.69, 8.43, 15.38], [2.48, 8.65, 15.38], [0.38, 5.79, 15.38], [4.1, 6.96, 17.12], [4.48, 9.82, 17.12], [2.86, 8.58, 17.4], [0.0, 5.72, 17.4], [1.62, 10.19, 17.68], [1.24, 7.33, 17.68], [2.83, 5.87, 19.42], [0.03, 8.73, 19.42], [3.24, 8.51, 19.42], [5.34, 11.37, 19.42], [1.21, 7.37, 21.2], [1.65, 10.2, 21.35], [5.68, 5.75, 21.44], [2.91, 8.57, 21.44], [4.53, 9.8, 21.72], [4.01, 6.88, 21.52], [2.87, 11.41, 23.43], [0.13, 8.55, 23.46], [2.75, 8.27, 23.49], [0.07, 6.04, 23.5], [4.21, 7.26, 26.25], [4.33, 9.91, 24.95], [2.81, 8.63, 25.5], [0.1, 5.65, 25.49], [1.43, 10.05, 25.24], [1.4, 7.19, 25.59], [5.07, 2.47, 45.97], [1.14, 1.02, 46.46], [5.1, 11.18, 45.24], [3.29, 3.24, 44.62], [1.9, 1.44, 44.43], [3.16, 11.14, 43.68], [1.98, 9.34, 43.01], [0.56, 1.94, 42.65], [4.77, 0.08, 41.74], [0.82, 9.76, 41.14], [1.92, 2.3, 40.54], [3.4, 0.42, 39.64], [1.97, 10.18, 39.26], [0.32, 2.69, 38.61], [4.83, 0.92, 37.98], [0.55, 10.69, 37.59], [1.93, 3.1, 36.69], [3.67, 1.35, 36.09], [1.92, 11.04, 35.49], [0.54, 3.45, 34.59], [4.83, 1.77, 34.21], [0.32, 11.44, 33.56], [4.83, 9.66, 32.93], [3.42, 2.28, 32.5], [1.87, 0.44, 31.57], [3.62, 10.09, 31.12], [4.59, 2.75, 30.23], [0.44, 0.82, 29.54], [4.82, 10.46, 29.26], [3.03, 3.02, 28.18], [1.9, 1.03, 27.83], [3.35, 10.77, 27.67], [2.21, 8.18, 45.97], [4.0, 6.74, 46.46], [2.24, 5.46, 45.24], [0.43, 8.96, 44.62], [4.76, 7.16, 44.43], [0.3, 5.43, 43.68], [4.84, 3.62, 43.01], [3.42, 7.66, 42.65], [1.91, 5.8, 41.74], [3.67, 4.04, 41.14], [4.78, 8.02, 40.54], [0.54, 6.14, 39.64], [4.83, 4.46, 39.26], [3.18, 8.41, 38.61], [1.97, 6.64, 37.98], [3.41, 4.97, 37.59], [4.79, 8.82, 36.69], [0.82, 7.06, 36.09], [4.78, 5.32, 35.49], [3.4, 9.16, 34.59], [1.97, 7.49, 34.21], [3.18, 5.72, 33.56], [1.97, 3.94, 32.93], [0.45, 7.9, 32.6], [4.7, 6.01, 31.47], [0.83, 4.3, 31.02], [1.75, 8.46, 30.54], [3.18, 6.59, 29.53], [1.9, 4.8, 29.08], [0.36, 8.81, 28.5], [4.69, 7.16, 27.94], [0.02, 5.14, 27.91]], "relaxed_positions_A": [[2.77, 5.52, 7.47], [0.09, 2.67, 7.47], [2.56, 2.95, 7.3], [0.3, 0.09, 7.3], [4.04, 1.17, 9.1], [4.54, 4.03, 9.09], [2.87, 2.85, 9.31], [5.71, 11.42, 9.31], [1.67, 4.52, 9.59], [1.19, 1.66, 9.59], [2.84, 0.16, 11.37], [0.02, 3.02, 11.37], [3.23, 2.78, 11.34], [5.35, 5.64, 11.34], [1.24, 1.62, 13.08], [1.62, 4.47, 13.08], [0.0, 0.0, 13.36], [2.86, 2.86, 13.36], [4.48, 4.1, 13.64], [4.1, 1.24, 13.64], [2.89, 5.57, 15.38], [5.69, 2.71, 15.38], [2.48, 2.93, 15.38], [0.38, 0.07, 15.38], [4.1, 1.24, 17.12], [4.48, 4.1, 17.12], [2.86, 2.86, 17.4], [0.0, 0.0, 17.4], [1.62, 4.47, 17.68], [1.24, 1.62, 17.68], [2.83, 0.15, 19.42], [0.03, 3.01, 19.42], [3.24, 2.79, 19.42], [5.34, 5.65, 19.42], [1.25, 1.62, 21.1], [1.61, 4.49, 21.35], [5.71, 0.03, 21.44], [2.87, 2.84, 21.45], [4.48, 4.08, 21.72], [4.07, 1.2, 21.59], [2.82, 5.71, 23.42], [0.01, 2.81, 23.47], [2.56, 2.57, 23.46], [0.32, 0.29, 23.46], [4.24, 1.43, 25.21], [4.28, 4.4, 25.03], [2.95, 2.94, 25.45], [5.61, 11.37, 25.42], [1.43, 4.18, 25.14], [1.26, 1.28, 26.21], [2.77, 11.24, 7.47], [0.09, 8.39, 7.47], [2.56, 8.66, 7.3], [0.3, 5.81, 7.3], [4.04, 6.89, 9.1], [4.54, 9.75, 9.09], [2.87, 8.56, 9.31], [5.71, 5.71, 9.31], [1.67, 10.24, 9.59], [1.19, 7.38, 9.59], [2.84, 5.88, 11.37], [0.02, 8.74, 11.37], [3.23, 8.5, 11.34], [5.35, 11.35, 11.34], [1.24, 7.33, 13.08], [1.62, 10.19, 13.08], [0.0, 5.72, 13.36], [2.86, 8.58, 13.36], [4.48, 9.82, 13.64], [4.1, 6.96, 13.64], [2.89, 11.29, 15.38], [5.69, 8.43, 15.38], [2.48, 8.65, 15.38], [0.38, 5.79, 15.38], [4.1, 6.96, 17.12], [4.48, 9.82, 17.12], [2.86, 8.58, 17.4], [0.0, 5.72, 17.4], [1.62, 10.19, 17.68], [1.24, 7.33, 17.68], [2.83, 5.87, 19.42], [0.03, 8.73, 19.42], [3.24, 8.51, 19.42], [5.34, 11.37, 19.42], [1.22, 7.36, 21.18], [1.65, 10.2, 21.33], [5.68, 5.75, 21.44], [2.91, 8.57, 21.45], [4.53, 9.8, 21.7], [4.02, 6.88, 21.51], [2.85, 11.42, 23.44], [0.13, 8.55, 23.47], [2.75, 8.28, 23.48], [0.09, 6.04, 23.48], [4.21, 7.29, 26.24], [4.31, 9.92, 24.91], [2.81, 8.64, 25.5], [0.12, 5.64, 25.48], [1.41, 10.03, 25.23], [1.44, 7.16, 25.56], [5.06, 2.45, 45.97], [1.13, 1.0, 46.46], [5.09, 11.16, 45.24], [3.29, 3.22, 44.61], [1.9, 1.42, 44.43], [3.16, 11.12, 43.68], [1.98, 9.32, 43.01], [0.55, 1.92, 42.65], [4.77, 0.06, 41.74], [0.81, 9.74, 41.14], [1.92, 2.28, 40.54], [3.4, 0.4, 39.64], [1.96, 10.16, 39.26], [0.31, 2.67, 38.61], [4.82, 0.9, 37.98], [0.54, 10.67, 37.59], [1.92, 3.08, 36.69], [3.67, 1.33, 36.09], [1.92, 11.02, 35.49], [0.54, 3.43, 34.59], [4.82, 1.75, 34.2], [0.31, 11.42, 33.56], [4.82, 9.64, 32.92], [3.42, 2.27, 32.49], [1.88, 0.41, 31.59], [3.63, 10.06, 31.1], [4.58, 2.71, 30.26], [0.46, 0.82, 29.54], [4.85, 10.45, 29.26], [3.03, 3.01, 28.14], [1.89, 1.02, 27.82], [3.39, 10.79, 27.63], [2.21, 8.17, 45.97], [3.99, 6.72, 46.46], [2.23, 5.44, 45.24], [0.43, 8.94, 44.61], [4.75, 7.14, 44.43], [0.3, 5.41, 43.68], [4.84, 3.61, 43.01], [3.41, 7.64, 42.65], [1.91, 5.78, 41.74], [3.67, 4.02, 41.14], [4.78, 8.0, 40.54], [0.54, 6.12, 39.64], [4.82, 4.44, 39.26], [3.17, 8.39, 38.61], [1.96, 6.62, 37.98], [3.4, 4.95, 37.59], [4.78, 8.8, 36.69], [0.81, 7.05, 36.09], [4.78, 5.3, 35.49], [3.4, 9.15, 34.59], [1.96, 7.47, 34.2], [3.17, 5.7, 33.56], [1.96, 3.92, 32.92], [0.44, 7.88, 32.59], [4.7, 5.98, 31.49], [0.84, 4.28, 31.0], [1.73, 8.46, 30.55], [3.18, 6.59, 29.53], [1.91, 4.8, 29.08], [0.38, 8.81, 28.46], [4.69, 7.17, 27.94], [0.02, 5.14, 27.9]], "largest_force_eV_per_A": 0.058}, "run_times": ["structure search with the learned potential PET-MAD and D3 (164 atoms): 519 s on 16 vCPUs (AMD EPYC).", "r²SCAN+rVV10 potentials and edges of a bulk crystal in our DFT code, 2 runs (8 to 20 atoms): 5 to 15 s each on 16 vCPUs (AMD EPYC).", "HSE06 band edges of a bulk crystal in our DFT code (20 atoms): 12 s on 60 vCPUs (AMD EPYC).", "HSE06 band edges of a bulk crystal in our DFT code (8 atoms): 9 s on 16 vCPUs (AMD EPYC).", "r²SCAN+rVV10 relaxation of a slab in our DFT code, 7 runs (64 to 164 atoms): 57 to 1,055 s each on 16 vCPUs (AMD EPYC, Intel Xeon).", "r²SCAN+rVV10 single point of a slab in our DFT code, 7 runs (64 to 164 atoms): 45 to 280 s each on 16 vCPUs (AMD EPYC, Intel Xeon)."]}